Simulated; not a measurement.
{"series": "On metals with an adatom, a metal atom takes 1 PF₃", "what_changes": "the surface", "about": "These values are gathered from the members' own records, and the series may have further members that aren't given here. A pair of members is compared in the methods that have both. The methods disagree on it if two put it in opposite orders, each by more than any stated margin, and it's otherwise too close to tell if one is within that margin. Signs are counted likewise. A percentage is null where the mean size is within the margin. Agreement between methods doesn't show that they're right.", "quantities": [{"quantity": "the energy to take up the last ligand, in eV", "methods_and_checks": ["A model of a step in thermal atomic layer etching. Materials and reagents are varied systematically, so this pair needn't be a known or workable etch. Each value is the energy of its equation's right side less the left, so a large positive one is a very unfavourable step. What isn't in square brackets is a gas. Each gas is the one written molecule, though some would condense or form dimers, as those of Al and Ga do strongly. Plane-wave PAW DFT, with no zero-point terms. Learned potentials proposed the structures, r²SCAN+rVV10 converged them, and any other method is a single point on those. RPBE has no dispersion term, so can put a state that dispersion binds, as it does a large adsorbed molecule, far too high. This sort of step hasn't been checked against measurements on surfaces."], "members": [{"member": "Co(0001) with an adatom", "note": "[surface] + PF₃ → [Co with 1 PF₃]. By a learned potential, the surface with 1 PF₃ on its Co atom is metastable by about 1.1 eV.", "r²SCAN+rVV10": -1.26, "rev-vdW-DF2": -1.03, "RPBE": -0.62}, {"member": "Ni(111) with an adatom", "note": "[surface] + PF₃ → [Ni with 1 PF₃]. By DFT, the surface with 1 PF₃ on its Ni atom is metastable by about 0.8 eV.", "r²SCAN+rVV10": -1.66, "rev-vdW-DF2": -1.37, "RPBE": -0.87}], "agreement": {"margin": 0.03, "rev-vdW-DF2 against r²SCAN+rVV10": {"on_each_member's_sign": {"agree": 2, "disagree": 0}, "on_each_pair's_order": {"agree": 1, "disagree": 0}, "mean_difference": 0.26, "mean_absolute_difference_as_percent_of_the_mean_size": 17.8, "mean_absolute_difference_in_changes_between_members_as_percent_of_their_mean_size": 15.0}, "RPBE against r²SCAN+rVV10": {"on_each_member's_sign": {"agree": 2, "disagree": 0}, "on_each_pair's_order": {"agree": 1, "disagree": 0}, "mean_difference": 0.715, "mean_absolute_difference_as_percent_of_the_mean_size": 49.0, "mean_absolute_difference_in_changes_between_members_as_percent_of_their_mean_size": 37.5}}}, {"quantity": "the energy for the atom to leave with its ligands, in eV", "methods_and_checks": ["A model of a step in thermal atomic layer etching. Materials and reagents are varied systematically, so this pair needn't be a known or workable etch. Each value is the energy of its equation's right side less the left, so a large positive one is a very unfavourable step. What isn't in square brackets is a gas. Each gas is the one written molecule, though some would condense or form dimers, as those of Al and Ga do strongly. Plane-wave PAW DFT, with no zero-point terms. Learned potentials proposed the structures, r²SCAN+rVV10 converged them, and any other method is a single point on those. RPBE has no dispersion term, so can put a state that dispersion binds, as it does a large adsorbed molecule, far too high. This sort of step hasn't been checked against measurements on surfaces."], "members": [{"member": "Co(0001) with an adatom", "note": "[Co with 1 PF₃] → [flat surface] + Co(PF₃). In r²SCAN+rVV10 another spin of Co(PF₃) lies within 0.3 eV, which the other methods didn't calculate and may prefer. By a learned potential, the surface with 1 PF₃ on its Co atom is metastable by about 1.1 eV.", "r²SCAN+rVV10": 4.12, "rev-vdW-DF2": 3.64, "RPBE": 2.93}, {"member": "Ni(111) with an adatom", "note": "[Ni with 1 PF₃] → [flat surface] + Ni(PF₃). By DFT, the surface with 1 PF₃ on its Ni atom is metastable by about 0.8 eV.", "r²SCAN+rVV10": 3.45, "rev-vdW-DF2": 3.01, "RPBE": 2.23}], "agreement": {"margin": 0.03, "rev-vdW-DF2 against r²SCAN+rVV10": {"on_each_member's_sign": {"agree": 2, "disagree": 0}, "on_each_pair's_order": {"agree": 1, "disagree": 0}, "mean_difference": -0.46, "mean_absolute_difference_as_percent_of_the_mean_size": 12.2, "mean_absolute_difference_in_changes_between_members_as_percent_of_their_mean_size": 6.0}, "RPBE against r²SCAN+rVV10": {"on_each_member's_sign": {"agree": 2, "disagree": 0}, "on_each_pair's_order": {"agree": 1, "disagree": 0}, "mean_difference": -1.21, "mean_absolute_difference_as_percent_of_the_mean_size": 31.8, "mean_absolute_difference_in_changes_between_members_as_percent_of_their_mean_size": 4.5}}}, {"quantity": "the energy of the whole removal from this site, in eV", "methods_and_checks": ["A model of a step in thermal atomic layer etching. Materials and reagents are varied systematically, so this pair needn't be a known or workable etch. Each value is the energy of its equation's right side less the left, so a large positive one is a very unfavourable step. What isn't in square brackets is a gas. Each gas is the one written molecule, though some would condense or form dimers, as those of Al and Ga do strongly. Plane-wave PAW DFT, with no zero-point terms. Learned potentials proposed the structures, r²SCAN+rVV10 converged them, and any other method is a single point on those. RPBE has no dispersion term, so can put a state that dispersion binds, as it does a large adsorbed molecule, far too high. This sort of step hasn't been checked against measurements on surfaces."], "members": [{"member": "Co(0001) with an adatom", "note": "[surface] + PF₃ → [flat surface] + Co(PF₃). In r²SCAN+rVV10 another spin of Co(PF₃) lies within 0.3 eV, which the other methods didn't calculate and may prefer.", "r²SCAN+rVV10": 2.85, "rev-vdW-DF2": 2.6, "RPBE": 2.32}, {"member": "Ni(111) with an adatom", "note": "[surface] + PF₃ → [flat surface] + Ni(PF₃).", "r²SCAN+rVV10": 1.79, "rev-vdW-DF2": 1.64, "RPBE": 1.36}], "agreement": {"margin": 0.03, "rev-vdW-DF2 against r²SCAN+rVV10": {"on_each_member's_sign": {"agree": 2, "disagree": 0}, "on_each_pair's_order": {"agree": 1, "disagree": 0}, "mean_difference": -0.2, "mean_absolute_difference_as_percent_of_the_mean_size": 8.6, "mean_absolute_difference_in_changes_between_members_as_percent_of_their_mean_size": 9.4}, "RPBE against r²SCAN+rVV10": {"on_each_member's_sign": {"agree": 2, "disagree": 0}, "on_each_pair's_order": {"agree": 1, "disagree": 0}, "mean_difference": -0.48, "mean_absolute_difference_as_percent_of_the_mean_size": 20.7, "mean_absolute_difference_in_changes_between_members_as_percent_of_their_mean_size": 9.4}}}, {"quantity": "the energy of the whole removal from the bulk crystal, in eV", "methods_and_checks": ["A model of a step in thermal atomic layer etching. Materials and reagents are varied systematically, so this pair needn't be a known or workable etch. Each value is the energy of its equation's right side less the left, so a large positive one is a very unfavourable step. What isn't in square brackets is a gas. Each gas is the one written molecule, though some would condense or form dimers, as those of Al and Ga do strongly. Plane-wave PAW DFT, with no zero-point terms. Learned potentials proposed the structures, r²SCAN+rVV10 converged them, and any other method is a single point on those. RPBE has no dispersion term, so can put a state that dispersion binds, as it does a large adsorbed molecule, far too high. This sort of step hasn't been checked against measurements on surfaces."], "members": [{"member": "Co(0001) with an adatom", "note": "[Co's share of the crystal] + PF₃ → Co(PF₃). In r²SCAN+rVV10 another spin of Co(PF₃) lies within 0.3 eV, which the other methods didn't calculate and may prefer. It doesn't depend on the face.", "r²SCAN+rVV10": 3.7, "rev-vdW-DF2": 3.68, "RPBE": 3.16}, {"member": "Ni(111) with an adatom", "note": "[Ni's share of the crystal] + PF₃ → Ni(PF₃). It doesn't depend on the face.", "r²SCAN+rVV10": 3.09, "rev-vdW-DF2": 2.79, "RPBE": 2.36}], "agreement": {"margin": 0.03, "rev-vdW-DF2 against r²SCAN+rVV10": {"on_each_member's_sign": {"agree": 2, "disagree": 0}, "on_each_pair's_order": {"agree": 1, "disagree": 0}, "mean_difference": -0.16, "mean_absolute_difference_as_percent_of_the_mean_size": 4.7, "mean_absolute_difference_in_changes_between_members_as_percent_of_their_mean_size": 45.9}, "RPBE against r²SCAN+rVV10": {"on_each_member's_sign": {"agree": 2, "disagree": 0}, "on_each_pair's_order": {"agree": 1, "disagree": 0}, "mean_difference": -0.635, "mean_absolute_difference_as_percent_of_the_mean_size": 18.7, "mean_absolute_difference_in_changes_between_members_as_percent_of_their_mean_size": 31.1}}}]}